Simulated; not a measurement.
{"series": "Wet etching by H₃O⁺ (hydrolysis), with 3 further water molecules: Si(OH)₂ in a ring of NH and SiH₂", "what_changes": "the ring's size", "about": "These values are gathered from the members' own records, and the series may have further members that aren't given here. A pair of members is compared in the methods that have both. The methods disagree on it if two put it in opposite orders, each by more than any stated margin, and it's otherwise too close to tell if one is within that margin. Signs are counted likewise. A percentage is null where the mean size is within the margin. Agreement between methods doesn't show that they're right.", "quantities": [{"quantity": "the free-energy barrier at 25 °C, in kJ/mol, as the largest rise from the separate reactants, their complex or an intermediate", "methods_and_checks": ["Each cluster is a free molecule, whose name gives the bond that breaks after a dash, or as atoms 1 and 2 of its SMILES, and one step's rate isn't a film's etch rate. The functionals' values are def2-TZVPD single points by PySCF 2.15.1, in SMD water unless another continuum is named, on B3LYP-D4's structures, which a learned potential proposed, and with B3LYP-D4's vibrations. Any CCSD(T) is Psi4 1.11's DLPNO, with MP2's correction to the basis limit and ωB97M-V's solvation. The separate reactants are the cluster alone, and the etchant with its waters, each at 1 mol/L but for water, which is pure. Every method's barrier is along the path whose top is the lowest found by ωB97M-V, though it may start from a minimum beside that path, and every method's highest free energy is on that same path, which needn't be the lowest by the other methods. These calculations missed their check against measurements. ωB97M-V's barriers are 13 kJ/mol (17%) off on average for molecules in water, and order 49 of 53 clearly different pairs rightly, but its differences are about as far off as the measured ones are large. Against films' etch rates it's 27 kJ/mol (30%) off for Si, Ge and their compounds, and 44 (54%) too low for metals' oxides. It orders only 24 of 35 clear pairs of films rightly, and wrongly makes nitride faster than silica in dilute HF, and Ge slower than Si in H₂O₂.", "Water's own path also runs in such a bath, so a barrier above water's doesn't mean that this etchant slows the step."], "members": [{"member": "Si(OH)₂–NH in the ring Si(OH)₂NH(SiH₂NH)", "note": "Associative. Its record lists a doubt.", "ωB97M-V": 5.6, "PBE0-D3(BJ)": 13.7, "r²SCAN-D4": 11.2, "LC-ωPBE-D3(BJ)": 8.9, "CCSD(T)": 6.2, "ωB97M-V in C-PCM": 8.8}, {"member": "Si(OH)₂–NH in the ring Si(OH)₂NH(SiH₂NH)₂", "note": "Associative.", "ωB97M-V": 44.9, "PBE0-D3(BJ)": 40.9, "r²SCAN-D4": 37.0, "LC-ωPBE-D3(BJ)": 44.5, "ωB97M-V in C-PCM": 44.4}, {"member": "Si(OH)₂–NH in the ring Si(OH)₂NH(SiH₂NH)₃", "note": "Associative.", "ωB97M-V": 41.1, "PBE0-D3(BJ)": 43.0, "r²SCAN-D4": 41.0, "LC-ωPBE-D3(BJ)": 41.9, "ωB97M-V in C-PCM": 38.6}], "agreement": {"margin": 4.0, "all methods": {"on_each_member's_sign": {"agree": 3, "disagree": 0}, "on_each_pair's_order": {"agree": 2, "disagree": 0, "too_close_to_tell": 1}}, "PBE0-D3(BJ) against ωB97M-V": {"on_each_member's_sign": {"agree": 3, "disagree": 0}, "on_each_pair's_order": {"agree": 2, "disagree": 0, "too_close_to_tell": 1}, "mean_difference": 2.0, "mean_absolute_difference_as_percent_of_the_mean_size": 15.3, "mean_absolute_difference_in_changes_between_members_as_percent_of_their_mean_size": 30.8}, "r²SCAN-D4 against ωB97M-V": {"on_each_member's_sign": {"agree": 3, "disagree": 0}, "on_each_pair's_order": {"agree": 2, "disagree": 0, "too_close_to_tell": 1}, "mean_difference": -0.8, "mean_absolute_difference_as_percent_of_the_mean_size": 14.8, "mean_absolute_difference_in_changes_between_members_as_percent_of_their_mean_size": 34.4}, "LC-ωPBE-D3(BJ) against ωB97M-V": {"on_each_member's_sign": {"agree": 3, "disagree": 0}, "on_each_pair's_order": {"agree": 2, "disagree": 0, "too_close_to_tell": 1}, "mean_difference": 1.23, "mean_absolute_difference_as_percent_of_the_mean_size": 4.9, "mean_absolute_difference_in_changes_between_members_as_percent_of_their_mean_size": 9.4}, "ωB97M-V in C-PCM against ωB97M-V": {"on_each_member's_sign": {"agree": 3, "disagree": 0}, "on_each_pair's_order": {"agree": 2, "disagree": 0, "too_close_to_tell": 1}, "mean_difference": 0.0667, "mean_absolute_difference_as_percent_of_the_mean_size": 6.8, "mean_absolute_difference_in_changes_between_members_as_percent_of_their_mean_size": 14.5}}}, {"quantity": "the path's highest free energy above the separate reactants at 25 °C, in kJ/mol", "methods_and_checks": ["Each cluster is a free molecule, whose name gives the bond that breaks after a dash, or as atoms 1 and 2 of its SMILES, and one step's rate isn't a film's etch rate. The functionals' values are def2-TZVPD single points by PySCF 2.15.1, in SMD water unless another continuum is named, on B3LYP-D4's structures, which a learned potential proposed, and with B3LYP-D4's vibrations. Any CCSD(T) is Psi4 1.11's DLPNO, with MP2's correction to the basis limit and ωB97M-V's solvation. The separate reactants are the cluster alone, and the etchant with its waters, each at 1 mol/L but for water, which is pure. Every method's barrier is along the path whose top is the lowest found by ωB97M-V, though it may start from a minimum beside that path, and every method's highest free energy is on that same path, which needn't be the lowest by the other methods. These calculations missed their check against measurements. ωB97M-V's barriers are 13 kJ/mol (17%) off on average for molecules in water, and order 49 of 53 clearly different pairs rightly, but its differences are about as far off as the measured ones are large. Against films' etch rates it's 27 kJ/mol (30%) off for Si, Ge and their compounds, and 44 (54%) too low for metals' oxides. It orders only 24 of 35 clear pairs of films rightly, and wrongly makes nitride faster than silica in dilute HF, and Ge slower than Si in H₂O₂.", "Water's own path also runs in such a bath, so a barrier above water's doesn't mean that this etchant slows the step."], "members": [{"member": "Si(OH)₂–NH in the ring Si(OH)₂NH(SiH₂NH)", "ωB97M-V": 5.6, "PBE0-D3(BJ)": 9.0, "r²SCAN-D4": 8.0, "LC-ωPBE-D3(BJ)": 8.9, "CCSD(T)": 6.2, "ωB97M-V in C-PCM": -0.3}, {"member": "Si(OH)₂–NH in the ring Si(OH)₂NH(SiH₂NH)₂", "ωB97M-V": 44.9, "PBE0-D3(BJ)": 40.9, "r²SCAN-D4": 37.0, "LC-ωPBE-D3(BJ)": 44.5, "ωB97M-V in C-PCM": 44.4}, {"member": "Si(OH)₂–NH in the ring Si(OH)₂NH(SiH₂NH)₃", "ωB97M-V": 41.1, "PBE0-D3(BJ)": 43.0, "r²SCAN-D4": 41.0, "LC-ωPBE-D3(BJ)": 41.9, "ωB97M-V in C-PCM": 38.6}], "agreement": {"margin": 4.0, "all methods": {"on_each_member's_sign": {"agree": 2, "disagree": 0, "too_close_to_tell": 1}, "on_each_pair's_order": {"agree": 2, "disagree": 0, "too_close_to_tell": 1}}, "PBE0-D3(BJ) against ωB97M-V": {"on_each_member's_sign": {"agree": 3, "disagree": 0}, "on_each_pair's_order": {"agree": 2, "disagree": 0, "too_close_to_tell": 1}, "mean_difference": 0.433, "mean_absolute_difference_as_percent_of_the_mean_size": 10.2, "mean_absolute_difference_in_changes_between_members_as_percent_of_their_mean_size": 18.8}, "r²SCAN-D4 against ωB97M-V": {"on_each_member's_sign": {"agree": 3, "disagree": 0}, "on_each_pair's_order": {"agree": 2, "disagree": 0, "too_close_to_tell": 1}, "mean_difference": -1.87, "mean_absolute_difference_as_percent_of_the_mean_size": 11.4, "mean_absolute_difference_in_changes_between_members_as_percent_of_their_mean_size": 26.2}, "LC-ωPBE-D3(BJ) against ωB97M-V": {"on_each_member's_sign": {"agree": 3, "disagree": 0}, "on_each_pair's_order": {"agree": 2, "disagree": 0, "too_close_to_tell": 1}, "mean_difference": 1.23, "mean_absolute_difference_as_percent_of_the_mean_size": 4.9, "mean_absolute_difference_in_changes_between_members_as_percent_of_their_mean_size": 9.4}, "ωB97M-V in C-PCM against ωB97M-V": {"on_each_member's_sign": {"agree": 2, "disagree": 0, "too_close_to_tell": 1}, "on_each_pair's_order": {"agree": 2, "disagree": 0, "too_close_to_tell": 1}, "mean_difference": -2.97, "mean_absolute_difference_as_percent_of_the_mean_size": 9.7, "mean_absolute_difference_in_changes_between_members_as_percent_of_their_mean_size": 13.7}}}]}